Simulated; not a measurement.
{"subject": "Diffusion of N along the coincidence interface of Ir(111) with two sheets of graphene", "series": ["Solutes and the host's own atoms diffusing along the coincidence interface of Ir(111) with two sheets of graphene, in which the moving element changes", "Diffusion of N along interfaces of Ir (fcc), in which the liner or cap changes"], "method": "Plane-wave PAW r²SCAN+rVV10, at a cutoff of 570 eV, with no spin–orbit coupling, zero-point energy, tunnelling or entropy. The periodic cell has 142 sites and one defect, 9.8 Å from its images. Its size is fixed, as are the atoms at its second interface, 14.4 Å away through the Ir and 6.8 Å on the other side. The sheets were kept from sliding as a whole. The perfect crystal's cell has 108 sites, and meshes that are about as dense. A learned potential proposed the defect's forms and the hops between them, some of several atoms at once, from 4.5 Å into the Ir, where heights are negative, to 1.0 Å beyond the interface. The guest wasn't tried on the sites of the C or inside that, where it may lie lower. An optimiser of ours then relaxed on r²SCAN+rVV10's forces the forms that might be lowest, and the forms and saddles of the lowest routes, aiming at 0.03 eV/Å, on 6 k-points and with a Gaussian smearing of 0.25 eV. Those runs had no spin. Hops in which atoms pass from site to site in a ring round the cell were left out. Each relaxed hop was traced from end to end, in steps that move no atom by more than about 1 Å, so a short one may have no points but its ends and its top. No frequencies were calculated. Each energy is a single point on 36 k-points, with a search for lower electronic states, extrapolated from a smearing of 0.15 eV. There the program solves a few k-points and interpolates to the rest, and the search's trials take a coarser mesh. The other methods are such single points on r²SCAN+rVV10's deciding structures, on 36 k-points, scaled to their own volume of Ir: rev-vdW-DF2 (480 eV, lengths × 1.0068) and RPBE+D4 (480 eV, lengths × 0.9969). Lengths, charges and moments are r²SCAN+rVV10's. A route is a chain of hops that carries N on without end, at least partly along the named direction, and its migration barrier is its highest point over that defect's lowest form. Each activation energy counts from the lowest state in its own cell, so where the interface binds the mover it can have a higher one than the crystal and still carry more. An activation energy adds the cost of forming that defect from the lowest state of N in the same cell, with the host's atoms taken from or given to the perfect crystal. N was made to travel only as an interstitial.", "known_errors": "In random cases without a gap, a second search, twice as hard and on another potential, changed the easiest direction's value by 0.03 eV on average (2% of the mean value), and by over 0.1 eV in 4 of 32, and the other direction's by 0.02 eV on average (1% of the mean value), and by over 0.1 eV in 3 of 32. In tests, mostly of metals' grain boundaries, a new search in a cell of about twice the area changed the easiest direction's value by 0.15 eV on average (8% of the mean value), and by over 0.1 eV in 7 of 12, and the other direction's by 0.13 eV on average (6% of the mean value), and by over 0.1 eV in 3 of 11. One ordered boundary or interface at 0 K isn't a real one, which is more disordered and has many routes.", "lab_check": "This sort missed its lab check, of activation energies along wires' interfaces. Differences between liners or caps were off by 0.39 eV, or 128% of their measured size. Real liners and caps are often amorphous, and ours are crystals.", "clean_interface": {"method": "r²SCAN+rVV10", "surface_cells_of_wire_and_partner": [13, 16], "angle_between_their_shortest_lattice_vectors_deg": 13.9, "wire_strain_percent": 0, "partner_principal_strains_percent": [-0.5, -0.5], "wire_thickness_A": 14.4, "partner_thickness_A": 6.8, "wire_atoms_in_a_full_layer": 13, "wire_atoms_added_at_the_interface": 0, "wires_outer_layers": [{"atoms": 13, "spacing_from_the_partners_first_layer_A": 3.46}], "pairs_across_the_interface": {"Ir-C": {"shortest_A": 3.44}}, "work_of_separation_J_m2": 0.58, "work_of_parting_one_layer_within_the_wire_J_m2": 6.01, "found_by": "learned potentials' searches over translations and the number of the wire's atoms, with the lowest forms relaxed in r²SCAN+rVV10. The orientation and termination were chosen, and the interface was kept sharp."}, "in_the_perfect_crystal": [{"defect": "N on a site", "searched": {"PET-MAD": {"starts": 5, "forms": 1}, "r²SCAN+rVV10": {"forms": 1}}, "forms": [{"form": "A", "N": {"neighbours_A": {"Ir": [1.96, 1.96, 1.96]}, "next_atom_beyond_those_A": 2.92, "Voronoi_volume_A3": 13.1, "from_the_nearest_Ir_site_A": 1.04, "Bader_charge_e": -0.76}, "over_the_lowest_form_eV": {"r²SCAN+rVV10": 0.0}}], "lowest_form_over_the_lowest_state_of_N_here_eV": {"r²SCAN+rVV10": 0.97, "rev-vdW-DF2": 0.94, "RPBE+D4": 1.16}}, {"defect": "N as an interstitial", "searched": {"PET-MAD": {"starts": 23, "forms": 2, "paths": 8}, "r²SCAN+rVV10": {"forms": 2, "paths": 1}}, "forms": [{"form": "A", "N": {"neighbours_A": {"Ir": [1.9, 1.9, 1.9, 1.9]}, "next_atom_beyond_those_A": 3.19, "Voronoi_volume_A3": 10.2, "Bader_charge_e": -0.93}, "over_the_lowest_form_eV": {"r²SCAN+rVV10": 0.0}}, {"form": "B", "N": {"neighbours_A": {"Ir": [2.04, 2.04, 2.04, 2.04, 2.04, 2.04]}, "next_atom_beyond_those_A": 3.36, "Voronoi_volume_A3": 8.4, "Bader_charge_e": -1.0}, "over_the_lowest_form_eV": {"r²SCAN+rVV10": 1.31}}], "lowest_form_over_the_lowest_state_of_N_here_eV": {"r²SCAN+rVV10": 0.0, "rev-vdW-DF2": 0.0, "RPBE+D4": 0.0}, "main_hops": [{"hop": 1, "between_forms": ["A", "B"], "atoms_that_move_A": [["N", 1.66]], "N_at_the_top": {"neighbours_A": {"Ir": [1.85, 1.85, 1.85]}, "next_atom_beyond_those_A": 2.47, "Voronoi_volume_A3": 9.3, "Bader_charge_e": -0.89}, "top_over_its_two_ends_eV": {"r²SCAN+rVV10": [2.28, 0.97]}, "top_over_the_lowest_form_eV": {"r²SCAN+rVV10": 2.28}}], "lowest_route_in_any_direction": {"hops_in_a_repeat": 2, "repeat_A": 2.72, "highest_hop": 1, "migration_barrier_eV": {"r²SCAN+rVV10": 2.28, "rev-vdW-DF2": 2.06, "RPBE+D4": 2.11}}}], "at_the_interface": [{"defect": "N on a site", "searched": {"PET-MAD": {"starts": 26, "forms": 11}, "r²SCAN+rVV10": {"forms": 1}}, "forms": [{"form": "A", "N": {"height_A": -0.74, "neighbours_A": {"Ir": [1.91, 1.91, 1.96]}, "next_atom_beyond_those_A": 2.64, "Voronoi_volume_A3": 13.6, "from_the_nearest_Ir_site_A": 1.81, "Bader_charge_e": -0.85}, "over_the_lowest_form_eV": {"r²SCAN+rVV10": 0.0}}], "lowest_form_over_the_lowest_state_of_N_here_eV": {"r²SCAN+rVV10": 1.41, "rev-vdW-DF2": 1.31, "RPBE+D4": 1.78}}, {"defect": "N as an interstitial", "searched": {"PET-MAD": {"starts": 103, "forms": 28, "paths": 98}, "r²SCAN+rVV10": {"forms": 8, "paths": 6, "further_tops_looked_at": 6}}, "forms": [{"form": "A", "N": {"height_A": -0.68, "neighbours_A": {"Ir": [1.93, 1.93, 1.93]}, "next_atom_beyond_those_A": 2.61, "Voronoi_volume_A3": 13.4, "Bader_charge_e": -0.83}, "over_the_lowest_form_eV": {"r²SCAN+rVV10": 0.0}}, {"form": "B", "N": {"height_A": -0.69, "neighbours_A": {"Ir": [1.93, 1.93, 1.93]}, "next_atom_beyond_those_A": 2.68, "Voronoi_volume_A3": 13.3, "Bader_charge_e": -0.83}, "over_the_lowest_form_eV": {"r²SCAN+rVV10": 0.04}}, {"form": "C", "N": {"height_A": -0.69, "neighbours_A": {"Ir": [1.93, 1.93, 1.93]}, "next_atom_beyond_those_A": 2.7, "Voronoi_volume_A3": 13.3, "Bader_charge_e": -0.83}, "over_the_lowest_form_eV": {"r²SCAN+rVV10": 0.06}}, {"form": "D", "N": {"height_A": -0.73, "neighbours_A": {"Ir": [1.92, 1.92, 1.92]}, "next_atom_beyond_those_A": 2.69, "Voronoi_volume_A3": 13.2, "Bader_charge_e": -0.85}, "over_the_lowest_form_eV": {"r²SCAN+rVV10": 0.13}}, {"form": "E", "N": {"height_A": -0.74, "neighbours_A": {"Ir": [1.92, 1.92, 1.92]}, "next_atom_beyond_those_A": 2.65, "Voronoi_volume_A3": 13.3, "Bader_charge_e": -0.85}, "over_the_lowest_form_eV": {"r²SCAN+rVV10": 0.17}}], "lowest_form_over_the_lowest_state_of_N_here_eV": {"r²SCAN+rVV10": 0.0, "rev-vdW-DF2": 0.0, "RPBE+D4": 0.0}, "main_hops": [{"hop": 1, "between_forms": ["C", "D"], "atoms_that_move_A": [["N", 1.57]], "N_at_the_top": {"height_A": -0.54, "neighbours_A": {"Ir": [1.85, 1.85]}, "next_atom_beyond_those_A": 2.66, "Voronoi_volume_A3": 13.7, "Bader_charge_e": -0.75}, "top_over_its_two_ends_eV": {"r²SCAN+rVV10": [0.87, 0.8]}, "top_over_the_lowest_form_eV": {"r²SCAN+rVV10": 0.93}}, {"hop": 2, "between_forms": ["B", "D"], "atoms_that_move_A": [["N", 1.56]], "N_at_the_top": {"height_A": -0.56, "neighbours_A": {"Ir": [1.84, 1.85]}, "next_atom_beyond_those_A": 2.5, "Voronoi_volume_A3": 13.9, "Bader_charge_e": -0.76}, "top_over_its_two_ends_eV": {"r²SCAN+rVV10": [0.9, 0.8]}, "top_over_the_lowest_form_eV": {"r²SCAN+rVV10": 0.94}}, {"hop": 3, "between_forms": ["B", "E"], "atoms_that_move_A": [["N", 1.57]], "N_at_the_top": {"height_A": -0.54, "neighbours_A": {"Ir": [1.85, 1.85]}, "next_atom_beyond_those_A": 2.65, "Voronoi_volume_A3": 13.7, "Bader_charge_e": -0.76}, "top_over_its_two_ends_eV": {"r²SCAN+rVV10": [0.9, 0.77]}, "top_over_the_lowest_form_eV": {"r²SCAN+rVV10": 0.94}}, {"hop": 4, "between_forms": ["E", "C"], "atoms_that_move_A": [["N", 1.58]], "N_at_the_top": {"height_A": -0.56, "neighbours_A": {"Ir": [1.84, 1.85]}, "next_atom_beyond_those_A": 2.57, "Voronoi_volume_A3": 13.9, "Bader_charge_e": -0.76}, "top_over_its_two_ends_eV": {"r²SCAN+rVV10": [0.79, 0.91]}, "top_over_the_lowest_form_eV": {"r²SCAN+rVV10": 0.96}}], "lowest_route_along_[-101]": {"hops_in_a_repeat": 8, "repeat_A": {"[-101]": 6.78, "[1-21]": 7.04}, "highest_hop": 4, "migration_barrier_eV": {"r²SCAN+rVV10": 0.96, "rev-vdW-DF2": 0.9, "RPBE+D4": 0.91}}, "lowest_route_along_[1-21]": {"hops_in_a_repeat": 8, "repeat_A": {"[-101]": 6.78, "[1-21]": 7.04}, "highest_hop": 4, "migration_barrier_eV": {"r²SCAN+rVV10": 0.96, "rev-vdW-DF2": 0.9, "RPBE+D4": 0.91}}}], "result": {"in the perfect crystal": {"carried_in_r²SCAN+rVV10_by": "N as an interstitial", "activation_energy_eV": {"r²SCAN+rVV10": 2.28, "rev-vdW-DF2": 2.06, "RPBE+D4": 2.11}}, "along [-101]": {"carried_in_r²SCAN+rVV10_by": "N as an interstitial", "activation_energy_eV": {"r²SCAN+rVV10": 0.96, "rev-vdW-DF2": 0.9, "RPBE+D4": 0.91}}, "along [1-21]": {"carried_in_r²SCAN+rVV10_by": "N as an interstitial", "activation_energy_eV": {"r²SCAN+rVV10": 0.96, "rev-vdW-DF2": 0.9, "RPBE+D4": 0.91}}, "segregation_energy_eV_negative_if_bound": {"r²SCAN+rVV10": -3.03, "rev-vdW-DF2": -2.89, "RPBE+D4": -3.23}, "easiest_top_over_the_lowest_state_in_the_perfect_crystal_eV": {"r²SCAN+rVV10": -2.07, "rev-vdW-DF2": -1.99, "RPBE+D4": -2.33}, "easiest_direction_less_the_perfect_crystal_eV": {"r²SCAN+rVV10": -1.32, "rev-vdW-DF2": -1.16, "RPBE+D4": -1.2}, "agreement": "The methods agree on the sign. In r²SCAN+rVV10, rev-vdW-DF2 and RPBE+D4 the activation energy is lower along the interface. They span 0.16 eV, or 12% of the largest.", "with_the_segregation_energy_counted": {"about": "That difference plus the segregation energy is the change in the activation energy of the flux of N, while it's dilute and in equilibrium with the perfect crystal. A strongly bound one soon fills its sites, and then gains less.", "easiest_direction_less_the_perfect_crystal_eV": {"r²SCAN+rVV10": -4.35, "rev-vdW-DF2": -4.04, "RPBE+D4": -4.43}, "agreement": "The methods agree on the sign. In r²SCAN+rVV10, rev-vdW-DF2 and RPBE+D4 that flux has a lower activation energy along the interface. They span 0.39 eV, or 9% of the largest."}, "log10_rates": {"about": "The common logarithm of (kT/h) exp(−E/kT), per second, with that activation energy as E. The prefactor is assumed, and entropies and correlation are left out, so it may be off by a few powers of ten.", "at_100_C": {"easiest direction": {"r²SCAN+rVV10": -0.1, "rev-vdW-DF2": 0.7, "RPBE+D4": 0.6, "spread": 0.8}, "perfect crystal": {"r²SCAN+rVV10": -17.9, "rev-vdW-DF2": -14.9, "RPBE+D4": -15.6, "spread": 3.0}}, "at_400_C": {"easiest direction": {"r²SCAN+rVV10": 6.0, "rev-vdW-DF2": 6.4, "RPBE+D4": 6.3, "spread": 0.4}, "perfect crystal": {"r²SCAN+rVV10": -3.9, "rev-vdW-DF2": -2.3, "RPBE+D4": -2.7, "spread": 1.6}}}}, "structures": {"of": "N as an interstitial, at the interface, relaxed in r²SCAN+rVV10", "cell_A": [[9.4881, 2.3477, 0.0], [-6.7772, 7.0431, 0.0], [0.0, 0.0, 21.2201]], "interface_at_z_A": 10.61, "symbols": "Ir Ir Ir Ir Ir Ir Ir Ir Ir Ir Ir Ir Ir C C C C C C C C C C C C C C C C C C C C C C C C C C C C C C C C Ir Ir Ir Ir Ir Ir Ir Ir Ir Ir Ir Ir Ir Ir Ir Ir Ir Ir Ir Ir Ir Ir Ir Ir Ir Ir Ir Ir Ir Ir Ir Ir Ir Ir Ir Ir Ir Ir Ir Ir Ir Ir Ir Ir Ir Ir Ir Ir Ir Ir Ir Ir Ir Ir Ir Ir Ir Ir Ir Ir Ir Ir Ir Ir Ir C C C C C C C C C C C C C C C C C C C C C C C C C C C C C C C C N", "lowest_form_A": [[2.71, 9.38, 19.13], [-1.36, 2.33, 19.13], [-2.71, 4.68, 19.13], [-4.07, 7.03, 19.13], [1.35, 2.34, 19.13], [0.0, 4.69, 19.13], [-1.36, 7.03, 19.13], [4.06, 2.34, 19.13], [2.71, 4.69, 19.13], [1.36, 7.03, 19.13], [6.78, 2.33, 19.13], [5.42, 4.68, 19.13], [4.07, 7.03, 19.13], [-4.4, 7.62, 15.68], [3.39, 1.55, 15.66], [-2.71, 5.86, 15.68], [-1.7, 6.84, 15.68], [-2.03, 8.21, 15.66], [5.76, 2.14, 15.66], [-1.02, 4.1, 15.68], [-0.0, 5.08, 15.68], [-0.34, 6.44, 15.68], [0.68, 7.42, 15.68], [0.34, 8.79, 15.68], [8.13, 2.73, 15.68], [0.68, 2.34, 15.68], [1.7, 3.31, 15.66], [1.36, 4.68, 15.66], [2.37, 5.66, 15.66], [2.03, 7.03, 15.68], [3.05, 8.01, 15.68], [2.71, 9.38, 15.7], [1.02, 0.97, 15.68], [3.05, 2.92, 15.64], [4.07, 3.9, 15.63], [3.73, 5.27, 15.64], [4.74, 6.25, 15.66], [4.4, 7.62, 15.68], [-4.07, 6.25, 15.68], [5.42, 3.51, 15.64], [6.44, 4.49, 15.66], [6.1, 5.86, 15.66], [-2.37, 4.49, 15.68], [7.79, 4.1, 15.68], [-0.68, 2.73, 15.68], [-5.42, 6.25, 0.08], [-0.0, 1.55, 0.08], [-1.36, 3.9, 0.08], [-2.71, 6.25, 0.08], [2.71, 1.55, 0.08], [1.35, 3.9, 0.08], [-0.0, 6.25, 0.08], [5.42, 1.55, 0.08], [4.06, 3.9, 0.08], [2.71, 6.25, 0.08], [1.35, 8.6, 0.08], [6.77, 3.9, 0.08], [5.42, 6.25, 0.08], [-4.07, 5.47, 2.28], [1.35, 0.77, 2.28], [-0.0, 3.12, 2.27], [-1.36, 5.46, 2.28], [-2.72, 7.81, 2.28], [2.7, 3.12, 2.28], [1.35, 5.47, 2.28], [-0.0, 7.81, 2.28], [5.42, 3.12, 2.28], [4.06, 5.46, 2.28], [2.71, 7.82, 2.28], [8.13, 3.12, 2.28], [-2.71, 3.12, 2.28], [-2.72, 4.68, 4.5], [-4.07, 7.03, 4.5], [1.36, 2.34, 4.5], [-0.0, 4.68, 4.5], [-1.36, 7.03, 4.5], [4.07, 2.33, 4.5], [2.71, 4.68, 4.5], [1.35, 7.02, 4.5], [6.77, 2.33, 4.5], [5.41, 4.68, 4.5], [4.06, 7.03, 4.5], [2.71, 9.37, 4.5], [-1.37, 2.34, 4.5], [-1.36, 3.89, 6.7], [-2.72, 6.25, 6.7], [2.7, 1.55, 6.7], [1.34, 3.88, 6.71], [-0.01, 6.24, 6.7], [5.42, 1.55, 6.7], [4.07, 3.89, 6.69], [2.7, 6.24, 6.69], [1.36, 8.6, 6.7], [6.78, 3.9, 6.7], [5.42, 6.25, 6.69], [-5.44, 6.26, 6.71], [-0.01, 1.55, 6.65], [-0.02, 3.19, 8.92], [-1.37, 5.46, 8.88], [-2.71, 7.81, 8.88], [2.75, 3.14, 8.86], [1.34, 5.46, 8.88], [-0.01, 7.8, 8.87], [5.42, 3.11, 8.88], [4.06, 5.46, 8.87], [2.7, 7.76, 8.86], [8.06, 3.06, 8.91], [-2.76, 3.14, 8.86], [-4.07, 5.46, 8.88], [1.42, 0.73, 8.92], [-4.41, 7.62, 12.41], [-3.06, 7.23, 12.36], [-2.72, 5.86, 12.36], [-1.36, 5.47, 12.35], [-2.04, 8.21, 12.35], [-0.68, 7.82, 12.36], [-1.02, 4.1, 12.4], [0.34, 3.71, 12.43], [-0.34, 6.45, 12.36], [1.01, 6.06, 12.36], [0.34, 8.8, 12.4], [1.69, 8.41, 12.42], [0.67, 2.34, 12.49], [2.03, 1.95, 12.43], [1.35, 4.69, 12.38], [2.71, 4.3, 12.37], [2.03, 7.04, 12.38], [3.38, 6.65, 12.37], [2.71, 9.38, 12.48], [-5.43, 6.64, 12.43], [3.04, 2.93, 12.37], [4.4, 2.54, 12.35], [3.72, 5.28, 12.35], [5.08, 4.88, 12.35], [4.4, 7.62, 12.38], [-3.73, 4.88, 12.36], [5.42, 3.51, 12.36], [6.78, 3.12, 12.4], [6.1, 5.86, 12.36], [-2.04, 3.12, 12.4], [7.79, 4.1, 12.46], [-0.34, 1.36, 12.51], [-0.01, 1.54, 9.93]], "top_of_the_easiest_route_A": [[2.71, 9.38, 19.13], [-1.36, 2.33, 19.13], [-2.71, 4.68, 19.13], [-4.07, 7.03, 19.13], [1.35, 2.34, 19.13], [0.0, 4.69, 19.13], [-1.36, 7.03, 19.13], [4.06, 2.34, 19.13], [2.71, 4.69, 19.13], [1.36, 7.03, 19.13], [6.78, 2.33, 19.13], [5.42, 4.68, 19.13], [4.07, 7.03, 19.13], [-4.4, 7.62, 15.68], [3.39, 1.55, 15.66], [-2.71, 5.86, 15.68], [-1.7, 6.84, 15.68], [-2.03, 8.21, 15.66], [5.76, 2.14, 15.66], [-1.02, 4.1, 15.68], [0.0, 5.08, 15.68], [-0.34, 6.44, 15.68], [0.68, 7.42, 15.68], [0.34, 8.79, 15.68], [8.13, 2.73, 15.68], [0.68, 2.34, 15.68], [1.7, 3.31, 15.66], [1.36, 4.68, 15.66], [2.37, 5.66, 15.66], [2.03, 7.03, 15.68], [3.05, 8.01, 15.68], [2.71, 9.38, 15.7], [1.02, 0.97, 15.68], [3.05, 2.92, 15.64], [4.07, 3.9, 15.63], [3.73, 5.27, 15.64], [4.74, 6.25, 15.66], [4.4, 7.62, 15.68], [-4.07, 6.25, 15.68], [5.42, 3.51, 15.64], [6.44, 4.49, 15.66], [6.1, 5.86, 15.66], [-2.37, 4.49, 15.68], [7.79, 4.1, 15.68], [-0.68, 2.73, 15.68], [-5.42, 6.25, 0.08], [-0.0, 1.56, 0.08], [-1.36, 3.9, 0.08], [-2.71, 6.25, 0.07], [2.71, 1.56, 0.08], [1.35, 3.9, 0.08], [-0.0, 6.25, 0.08], [5.42, 1.56, 0.07], [4.07, 3.9, 0.08], [2.71, 6.25, 0.08], [1.35, 8.6, 0.08], [6.78, 3.9, 0.08], [5.42, 6.25, 0.07], [-4.07, 5.47, 2.27], [1.36, 0.77, 2.27], [-0.0, 3.12, 2.27], [-1.36, 5.47, 2.27], [-2.71, 7.82, 2.27], [2.71, 3.12, 2.27], [1.36, 5.47, 2.27], [-0.0, 7.82, 2.27], [5.42, 3.12, 2.27], [4.06, 5.47, 2.27], [2.71, 7.82, 2.27], [8.13, 3.12, 2.28], [-2.72, 3.12, 2.27], [-2.71, 4.67, 4.48], [-4.07, 7.03, 4.5], [1.36, 2.33, 4.5], [0.0, 4.68, 4.5], [-1.36, 7.02, 4.5], [4.07, 2.33, 4.5], [2.71, 4.68, 4.5], [1.36, 7.03, 4.5], [6.78, 2.34, 4.5], [5.42, 4.68, 4.5], [4.07, 7.03, 4.5], [2.71, 9.38, 4.5], [-1.34, 2.34, 4.48], [-1.36, 3.9, 6.68], [-2.71, 6.24, 6.69], [2.72, 1.55, 6.7], [1.36, 3.9, 6.7], [-0.01, 6.26, 6.7], [5.42, 1.55, 6.67], [4.07, 3.89, 6.7], [2.71, 6.25, 6.69], [1.35, 8.6, 6.69], [6.78, 3.9, 6.69], [5.42, 6.24, 6.69], [-5.42, 6.25, 6.69], [-0.0, 1.56, 6.68], [-0.01, 3.12, 8.86], [-1.35, 5.45, 8.86], [-2.8, 7.74, 8.92], [2.65, 3.14, 8.88], [1.34, 5.47, 8.87], [0.05, 7.8, 8.87], [5.43, 3.23, 8.92], [4.04, 5.5, 8.86], [2.7, 7.82, 8.86], [8.14, 3.14, 8.85], [-2.71, 3.13, 8.87], [-4.08, 5.45, 8.87], [1.3, 0.76, 8.86], [-4.41, 7.62, 12.44], [-3.05, 7.23, 12.48], [-2.71, 5.86, 12.41], [-1.36, 5.47, 12.39], [-2.04, 8.21, 12.54], [-0.68, 7.82, 12.48], [-1.02, 4.1, 12.36], [0.34, 3.71, 12.37], [-0.34, 6.45, 12.41], [1.01, 6.06, 12.37], [0.34, 8.8, 12.45], [1.69, 8.41, 12.4], [0.67, 2.34, 12.39], [2.03, 1.95, 12.43], [1.35, 4.69, 12.37], [2.71, 4.3, 12.4], [2.03, 7.04, 12.38], [3.39, 6.65, 12.37], [2.71, 9.38, 12.4], [-5.42, 6.65, 12.4], [3.05, 2.93, 12.46], [4.4, 2.54, 12.54], [3.72, 5.28, 12.39], [5.08, 4.88, 12.41], [4.4, 7.62, 12.38], [-3.73, 4.88, 12.38], [5.42, 3.52, 12.48], [6.77, 3.12, 12.45], [6.1, 5.86, 12.38], [-2.04, 3.12, 12.37], [7.79, 4.1, 12.4], [-0.34, 1.36, 12.39], [4.7, 1.96, 10.05]]}, "run_times": ["r²SCAN+rVV10 stresses of the perfect crystal, for its lattice, in the DFT code (1 atoms): 8 s on 16 vCPUs (AMD EPYC).", "search for forms and paths on the learned potential PET-MAD, 12 runs (108 to 143 atoms): 2 to 343 s each on 8 vCPUs (AMD EPYC, Intel Xeon).", "search for forms and paths on the learned potential PET-MAD (143 atoms): 1,627 s on 16 vCPUs (AMD EPYC).", "force constants on the learned potential PET-MAD, from which DFT's optimiser starts, 7 runs (142 to 143 atoms): 42 to 167 s each on 8 vCPUs (AMD EPYC, Intel Xeon).", "r²SCAN+rVV10 relaxations of forms, paths and saddles in the DFT code, 8 runs (142 to 143 atoms): 21 to 98 s each on one H100.", "r²SCAN+rVV10 single point, with a search for lower electronic states, in the DFT code, 14 runs (108 to 143 atoms): 42 to 58 s each on one H100.", "rev-vdW-DF2 stresses of the perfect crystal, for its lattice, in the DFT code (1 atoms): 9 s on 16 vCPUs (AMD EPYC).", "rev-vdW-DF2 single point, with a search for lower electronic states, in the DFT code, 10 runs (108 to 143 atoms): 21 to 30 s each on one H100.", "RPBE+D4 stresses of the perfect crystal, for its lattice, in the DFT code (1 atoms): 8 s on 16 vCPUs (AMD EPYC).", "RPBE+D4 single point, with a search for lower electronic states, in the DFT code, 10 runs (108 to 143 atoms): 21 to 28 s each on one H100.", "r²SCAN+rVV10 single point, with a search for lower electronic states, in the DFT code, 2 runs (108 to 142 atoms): 38 to 41 s each on one H200.", "r²SCAN+rVV10 relaxations of forms, paths and saddles in the DFT code, 4 runs (108 to 109 atoms): 315 to 854 s each on 8 vCPUs (AMD EPYC 9755)."]}